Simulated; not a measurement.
{"series": "O at the Σ5 (310)[001] symmetric tilt boundary of bcc metals", "what_changes": "the host", "about": "These values are gathered from the members' own records, and the series may have further members that aren't given here. A pair of members is compared in the methods that have both. The methods disagree on it if two put it in opposite orders, each by more than any stated margin, and it's otherwise too close to tell if one is within that margin. Signs are counted likewise. A percentage is null where the mean size is within the margin. Agreement between methods doesn't show that they're right.", "quantities": [{"quantity": "segregation energy, in eV: the guest's lowest form at the boundary less its lowest in the bulk, so negative where it's bound", "methods_and_checks": ["r²SCAN relaxations, from a learned potential's search, with the other methods as single points on those structures, scaled to their own lattices. They're at 0 K, with one guest in a small periodic cell. In our tests on 14 cases in metals, twice the area moved the lowest segregation energy by 0.04 eV on average (6% of the mean size, and at most 0.20 eV), and the change in the work of separation by 0.05 eV on average (5% of the mean size, and at most 0.39 eV). Harder searches on other potentials found a form over 0.05 eV lower, in the bulk or at the boundary, in none of 40 random cases, and on the faces in 1 of 40. This sort missed its lab check, of segregation energies in metals. Differences between guests' enthalpies in one metal were off by 0.43 eV, or 139% of their measured size. The median of three of our higher-energy boundaries stood for a polycrystal. Ours is the lowest site's energy at 0 K, while a measurement is made hot, and averages over many sites."], "members": [{"member": "Mo", "r²SCAN": -2.18, "PBEsol": -2.15, "RPBE": -1.96}, {"member": "W", "r²SCAN": -2.74, "PBEsol": -2.66, "RPBE": -2.52}], "agreement": {"margin": 0.05, "all methods": {"on_each_member's_sign": {"agree": 2, "disagree": 0}, "on_each_pair's_order": {"agree": 1, "disagree": 0}}, "PBEsol against r²SCAN": {"on_each_member's_sign": {"agree": 2, "disagree": 0}, "on_each_pair's_order": {"agree": 1, "disagree": 0}, "mean_difference": 0.055, "mean_absolute_difference_as_percent_of_the_mean_size": 2.2, "mean_absolute_difference_in_changes_between_members_as_percent_of_their_mean_size": 8.9}, "RPBE against r²SCAN": {"on_each_member's_sign": {"agree": 2, "disagree": 0}, "on_each_pair's_order": {"agree": 1, "disagree": 0}, "mean_difference": 0.22, "mean_absolute_difference_as_percent_of_the_mean_size": 8.9, "mean_absolute_difference_in_changes_between_members_as_percent_of_their_mean_size": 0.0}}}, {"quantity": "change in the ideal work of separation, in eV for each guest, when the boundary is parted into two free faces, with the guest in its lowest form on or just under either face", "methods_and_checks": ["r²SCAN relaxations, from a learned potential's search, with the other methods as single points on those structures, scaled to their own lattices. They're at 0 K, with one guest in a small periodic cell. In our tests on 14 cases in metals, twice the area moved the lowest segregation energy by 0.04 eV on average (6% of the mean size, and at most 0.20 eV), and the change in the work of separation by 0.05 eV on average (5% of the mean size, and at most 0.39 eV). Harder searches on other potentials found a form over 0.05 eV lower, in the bulk or at the boundary, in none of 40 random cases, and on the faces in 1 of 40. This sort passed its lab check, of the sign of a guest's effect on cohesion in metals. Most of those measurements are loose, and the size of the change is unchecked."], "members": [{"member": "Mo", "r²SCAN": -2.14, "PBEsol": -2.08, "RPBE": -2.31}, {"member": "W", "r²SCAN": -2.81, "PBEsol": -2.63, "RPBE": -2.86}], "agreement": {"margin": 0.05, "all methods": {"on_each_member's_sign": {"agree": 2, "disagree": 0}, "on_each_pair's_order": {"agree": 1, "disagree": 0}}, "PBEsol against r²SCAN": {"on_each_member's_sign": {"agree": 2, "disagree": 0}, "on_each_pair's_order": {"agree": 1, "disagree": 0}, "mean_difference": 0.12, "mean_absolute_difference_as_percent_of_the_mean_size": 4.8, "mean_absolute_difference_in_changes_between_members_as_percent_of_their_mean_size": 17.9}, "RPBE against r²SCAN": {"on_each_member's_sign": {"agree": 2, "disagree": 0}, "on_each_pair's_order": {"agree": 1, "disagree": 0}, "mean_difference": -0.11, "mean_absolute_difference_as_percent_of_the_mean_size": 4.4, "mean_absolute_difference_in_changes_between_members_as_percent_of_their_mean_size": 17.9}}}]}